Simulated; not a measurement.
{"title": "B dissolved in TiSi₂, between its sites and at its vacancies", "series": ["B in silicides, at vacancies", "B in silicides, between the sites", "Light impurities in TiSi₂, at Si vacancies", "Light impurities in TiSi₂, at Ti vacancies", "Light impurities in TiSi₂, between the sites"], "method": "Plane-wave PAW DFT in VASP 6.6.1, in a neutral periodic cell of the ideal crystal, of fixed size, with no spin–orbit coupling. The supercells have no spin, though PBEsol tested the guest's main structures for a moment. The learned potentials PET-OMat-S 1.0 and PET-MAD-S 1.6 proposed structures and shaped the optimiser's steps, and give none of the values. r²SCAN relaxed them with quicker settings: a coarse 2×2×2 k-mesh, a smearing of 0.2 eV, a cutoff of 400 eV, and softer PAW datasets, some with fewer semicore shells. Those also gave the guest's force constants, by central differences with the host held still. Its final energies are single points at 500 eV, with the recommended or harder datasets, on a 5×5×5 mesh in the coarse mesh's density (Harris's energy), extrapolated from a smearing of 0.1 eV to none. For those each structure was given any symmetry that it had within 0.1 Å, and stretched to those datasets' lattice, which was relaxed at 800 eV. r²SCAN+rVV10, PBEsol and RPBE gave single points at those structures on the coarse mesh, stretched to each one's own lattice (for r²SCAN+rVV10 only to first order, by the pressure), and take r²SCAN's correction for the mesh and its force constants. Each relaxed its own gases and elements.", "search": "Each potential relaxed the guest from starts all over the crystal and within 2.8 Å of each vacancy, and shook the lowest forms. Forms with a neighbour of another element in the vacancy, and the guest at that neighbour's site, were also sought. r²SCAN screened the unlike low ones by single points, and relaxed the likeliest. A lower form can be missed, and the guest meets no other defect or guest. Twenty random cases were searched again, harder and from another seed but with the same potentials. They gave no lower interstitial, and one trap that was 0.04 eV lower. ", "definitions": "A solution energy is that of putting one guest atom in the crystal, in the lowest form found, and is positive where that costs energy. It's static unless it has the zero-point energies, of the guest and the gas alone. At a vacancy the guest may take the empty site or lie beside it, and the removed atom joins its own pure element (diamond-cubic Si; hexagonal close-packed Ti), so those energies are lower in a crystal that is poor in that element, and the sites are not for one equilibrium. A binding energy is that gained when an interstitial guest meets a vacancy that is already there. A solubility is the guests per host atom in equilibrium with 1 bar of each named gas, for an ideal gas and guests that don't meet. Above about −2 it only says how far the guest's activity must fall for the solution to be dilute, and any compound that the guest forms with the host would cap it. Values at a temperature count the guest's own harmonic vibrations and its equivalent places, but not the host's vibrations, expansion, melting or changes of phase, which can be worth a decade or two. A relaxation volume is the defect's swelling of the crystal at a fixed shape: the rise in the cell's pressure times its volume, over the bulk modulus for an even scaling of the perfect crystal. A free crystal's can differ much where the crystal is anisotropic or its atoms shift under pressure, and a small one even in sign. The strain energy is roughly what the even swelling would release, and hasn't been taken off.", "known_errors": "We found no sound measurement for this sort of guest and host, so these values are unchecked. In tests, a still finer mesh moved solution and binding energies by up to 0.07 eV (6%) in eight cases, harder datasets at 600 eV by up to 0.04 eV (1%) in six, and a self-consistent density moved five solution energies by up to 0.03 eV (1%). Seventeen metals' vacancies were within 3% of a second program's. The fine mesh's own correction can be 0.6 eV (20 to 60%), so the other methods, which borrow it, aren't wholly independent. The cell's size wasn't tested. Relaxation volumes come from the coarse mesh, and were up to 12% off for five interstitials, and probably about 20% for copper's vacancy, though one doubtful test gave 50%.", "host": {"name": "TiSi₂", "structure": "the C54 phase", "space_group": "Fddd (70)", "r²SCAN lattice constants, Å": [4.783, 8.236, 8.526], "r²SCAN bulk modulus, under a uniform stretch with no relaxation, GPa": 151, "supercell": "96 sites, about 12 Å or more from their images", "formation energy, eV per atom": {"r²SCAN": -0.52, "r²SCAN+rVV10": -0.55, "PBEsol": -0.67, "RPBE": -0.52}, "r²SCAN mean Bader charges, e": {"Ti": 1.23, "Si": -0.62}}, "forms": {"as an interstitial": {"solution energy, eV": {"from α-rhombohedral B": {"static": {"r²SCAN": 0.62, "r²SCAN+rVV10": 0.62, "PBEsol": 0.62, "RPBE": 0.67}}, "from B₂H₆, leaving H₂": {"static": {"r²SCAN": 0.75, "r²SCAN+rVV10": 0.65, "PBEsol": 0.67, "RPBE": 0.81}, "with zero-point energies": {"r²SCAN": 0.41, "r²SCAN+rVV10": 0.31, "PBEsol": 0.34, "RPBE": 0.48}}}, "agreement": "r²SCAN, r²SCAN+rVV10, PBEsol and RPBE put the static solution energy from α-rhombohedral B from 0.62 to 0.67 eV, a spread of 8% of r²SCAN's value.", "log₁₀ of the solubility in this form": {"under B₂H₆ and H₂": {"100 °C": {"r²SCAN": -2.4, "r²SCAN+rVV10": -1.1, "PBEsol": -1.5, "RPBE": -3.4}, "400 °C": {"r²SCAN": 0.9, "r²SCAN+rVV10": 1.6, "PBEsol": 1.4, "RPBE": 0.3}, "800 °C": {"r²SCAN": 2.6, "r²SCAN+rVV10": 3.0, "PBEsol": 2.8, "RPBE": 2.2}}}, "r²SCAN's lowest form": {"form": "The guest lies 1.67 Å from the nearest site, which is one of Si.", "guest's nearest atoms' distances, Å": {"Si": [2.0, 2.0, 2.04, 2.04], "Ti": [2.49, 2.49]}, "guest's Bader charge, e": -2.17, "guest's Bader volume, Å³": 13.3, "quanta of the guest's vibrations, meV": [61, 67, 81], "relaxation volume, Å³": 4.4, "strain energy of the fixed cell, eV": 0.01, "atoms around the guest (x y z from it, Å)": "Si -1.43 -0.87 1.10; Si 1.43 0.87 1.10; Si -0.09 1.51 -1.37; Si 0.09 -1.51 -1.37; Ti -1.17 2.00 0.91; Ti 1.17 -2.00 0.91; Ti -2.34 0.00 -1.18; Ti 2.34 0.00 -1.18; Ti 0.00 0.00 3.04"}}, "at the Si vacancy": {"lone vacancy's formation energy, eV": {"r²SCAN": 2.46, "r²SCAN+rVV10": 2.6, "PBEsol": 2.92, "RPBE": 2.37}, "solution energy, with the making of the vacancy, eV": {"from α-rhombohedral B": {"static": {"r²SCAN": 1.79, "r²SCAN+rVV10": 1.87, "PBEsol": 2.19, "RPBE": 1.84}}, "from B₂H₆, leaving H₂": {"static": {"r²SCAN": 1.92, "r²SCAN+rVV10": 1.91, "PBEsol": 2.25, "RPBE": 1.98}, "with zero-point energies": {"r²SCAN": 1.56, "r²SCAN+rVV10": 1.56, "PBEsol": 1.9, "RPBE": 1.64}}}, "binding energy, eV": {"static": {"r²SCAN": 1.29, "r²SCAN+rVV10": 1.34, "PBEsol": 1.35, "RPBE": 1.2}, "with zero-point energies": {"r²SCAN": 1.31, "r²SCAN+rVV10": 1.35, "PBEsol": 1.37, "RPBE": 1.22}}, "agreement": "r²SCAN, r²SCAN+rVV10, PBEsol and RPBE put the static binding energy from 1.20 to 1.35 eV, a spread of 12% of r²SCAN's value.", "log₁₀ of the vacancies per host atom that would trap half of the guests": {"100 °C": {"r²SCAN": -18.2, "r²SCAN+rVV10": -18.9, "PBEsol": -19.1, "RPBE": -17.0}, "400 °C": {"r²SCAN": -10.4, "r²SCAN+rVV10": -10.8, "PBEsol": -10.9, "RPBE": -9.8}, "800 °C": {"r²SCAN": -6.8, "r²SCAN+rVV10": -7.0, "PBEsol": -7.1, "RPBE": -6.4}}, "in r²SCAN": {"form": "The guest lies 1.36 Å from the nearest site, which is one of Si. Site with no atom of its own within 0.7 Å: Si (1.4 Å from the guest).", "guest's nearest atoms' distances, Å": {"Si": [2.0, 2.03, 2.13], "Ti": [2.42, 2.5, 2.52]}, "guest's Bader charge, e": -1.79, "guest's Bader volume, Å³": 14.9, "quanta of the guest's vibrations, meV": [41, 57, 78], "relaxation volume, Å³": -1.0, "strain energy of the fixed cell, eV": 0.0, "atoms around the guest (x y z from it, Å)": "Si -1.60 -0.90 -0.81; Si -0.22 1.38 1.48; Si -0.20 -1.49 1.50; Ti 0.95 -2.11 -0.69; Ti -1.43 1.93 -0.69; Ti 2.10 -0.07 1.39; Ti -0.21 -0.06 -2.76; Ti -2.61 -0.08 1.42; Si 3.32 -0.76 -0.72"}}, "at the Ti vacancy": {"lone vacancy's formation energy, eV": {"r²SCAN": 4.17, "r²SCAN+rVV10": 4.26, "PBEsol": 4.15, "RPBE": 3.83}, "solution energy, with the making of the vacancy, eV": {"from α-rhombohedral B": {"static": {"r²SCAN": 4.46, "r²SCAN+rVV10": 4.55, "PBEsol": 4.56, "RPBE": 4.21}}, "from B₂H₆, leaving H₂": {"static": {"r²SCAN": 4.58, "r²SCAN+rVV10": 4.58, "PBEsol": 4.61, "RPBE": 4.35}, "with zero-point energies": {"r²SCAN": 4.25, "r²SCAN+rVV10": 4.25, "PBEsol": 4.28, "RPBE": 4.03}}}, "binding energy, eV": {"static": {"r²SCAN": 0.34, "r²SCAN+rVV10": 0.33, "PBEsol": 0.22, "RPBE": 0.29}, "with zero-point energies": {"r²SCAN": 0.34, "r²SCAN+rVV10": 0.32, "PBEsol": 0.22, "RPBE": 0.29}}, "agreement": "r²SCAN, r²SCAN+rVV10, PBEsol and RPBE put the static binding energy from 0.22 to 0.34 eV, a spread of 35% of r²SCAN's value.", "log₁₀ of the vacancies per host atom that would trap half of the guests": {"100 °C": {"r²SCAN": -5.4, "r²SCAN+rVV10": -5.2, "PBEsol": -3.7, "RPBE": -4.7}, "400 °C": {"r²SCAN": -3.3, "r²SCAN+rVV10": -3.2, "PBEsol": -2.4, "RPBE": -3.0}, "800 °C": {"r²SCAN": -2.4, "r²SCAN+rVV10": -2.3, "PBEsol": -1.8, "RPBE": -2.1}}, "in r²SCAN": {"form": "The guest lies 1.67 Å from the nearest site, which is one of Si. Site with no atom of its own within 0.7 Å: Ti (2.6 Å from the guest).", "guest's nearest atoms' distances, Å": {"Si": [1.99, 2.02, 2.02, 2.03], "Ti": [2.48, 2.59]}, "guest's Bader charge, e": -2.07, "guest's Bader volume, Å³": 14.2, "quanta of the guest's vibrations, meV": [60, 69, 82], "relaxation volume, Å³": 2.4, "strain energy of the fixed cell, eV": 0.0, "atoms around the guest (x y z from it, Å)": "Si -1.40 -0.87 -1.11; Si 1.42 0.88 -1.14; Si -0.17 1.59 1.24; Si 0.12 -1.51 1.35; Ti 1.17 -1.98 -0.94; Ti -2.32 0.02 1.15; Ti 2.33 0.05 1.15; Ti 0.00 0.01 -3.09"}}}, "run_times": ["a perfect crystal, relaxed in r²SCAN in VASP, 5 runs (2 to 12 atoms): 74 to 2,178 s each on 32 vCPUs (AMD EPYC, Intel Xeon).", "a perfect crystal, relaxed in PBEsol in VASP, 4 runs (2 to 12 atoms): 35 to 829 s each on 32 vCPUs (AMD EPYC, Intel Xeon).", "a perfect crystal, relaxed in RPBE in VASP, 4 runs (2 to 12 atoms): 33 to 1,400 s each on 32 vCPUs (AMD EPYC, Intel Xeon).", "a perfect crystal, relaxed in r²SCAN+rVV10 in VASP, 4 runs (2 to 12 atoms): 77 to 1,338 s each on 32 vCPUs (AMD EPYC, Intel Xeon).", "a reference gas, relaxed in r²SCAN in VASP, with its vibrations, 2 runs (2 to 8 atoms): 197 to 926 s each on 16 vCPUs (AMD EPYC).", "a reference gas, relaxed in PBEsol in VASP, with its vibrations, 2 runs (2 to 8 atoms): 195 to 347 s each on 16 vCPUs (AMD EPYC).", "a reference gas, relaxed in RPBE in VASP, with its vibrations, 2 runs (2 to 8 atoms): 90 to 338 s each on 16 vCPUs (AMD EPYC).", "a reference gas, relaxed in r²SCAN+rVV10 in VASP, with its vibrations, 2 runs (2 to 8 atoms): 550 to 2,376 s each on 16 vCPUs (AMD EPYC).", "single points in r²SCAN and r²SCAN+rVV10 in VASP, with Bader charges by critic2, and r²SCAN's levels on the fine mesh, 8 runs (95 to 97 atoms): 1,942 to 5,431 s each on 32 vCPUs (AMD EPYC, Intel Xeon).", "a PBEsol single point in VASP, on the coarse mesh, 8 runs (95 to 97 atoms): 351 to 635 s each on 16 vCPUs (AMD EPYC, Intel Xeon).", "a RPBE single point in VASP, on the coarse mesh, 8 runs (95 to 97 atoms): 398 to 634 s each on 16 vCPUs (AMD EPYC, Intel Xeon).", "a search for forms and paths with the learned potential PET-OMat-S 1.0, which only proposes structures (97 atoms): 297 s on 8 vCPUs (Intel Xeon).", "a search for forms and paths with the learned potential PET-MAD-S 1.6, which only proposes structures (97 atoms): 537 s on 8 vCPUs (AMD EPYC).", "the choice of the next runs, with any further paths from the learned potential PET-OMat-S 1.0, 5 runs: 1 to 3 s each on 4 vCPUs (AMD EPYC, Intel Xeon).", "a r²SCAN single point in VASP, to screen a proposed structure, 32 runs (95 to 97 atoms): 297 to 859 s each on 16 vCPUs (AMD EPYC, Intel Xeon).", "a r²SCAN relaxation in VASP, with the guest's force constants, 5 runs (96 to 97 atoms): 907 to 1,289 s each on 32 vCPUs (AMD EPYC, Intel Xeon).", "a r²SCAN search for a saddle in VASP, with the guest's force constants and a descent to its ends, 3 runs (97 atoms): 2,701 to 6,500 s each on 32 vCPUs (AMD EPYC).", "PBEsol single points in VASP, with and without spin, 4 runs (96 to 97 atoms): 850 to 990 s each on 16 vCPUs (AMD EPYC).", "a search for single sites' forms with the learned potential PET-MAD-S 1.6, which only proposes structures, 2 runs (95 atoms): 234 to 394 s each on 4 vCPUs (AMD EPYC).", "a search for single sites' forms with the learned potential PET-OMat-S 1.0, which only proposes structures, 2 runs (95 atoms): 161 to 222 s each on 4 vCPUs (AMD EPYC).", "a r²SCAN relaxation in VASP, 2 runs (95 atoms): 651 to 795 s each on 32 vCPUs (AMD EPYC).", "a search for the guest's forms at a vacancy with the learned potential PET-OMat-S 1.0, which only proposes structures, 4 runs (96 atoms): 96 to 279 s each on 8 vCPUs (AMD EPYC, Intel Xeon).", "a search for the guest's forms at a vacancy with the learned potential PET-MAD-S 1.6, which only proposes structures, 2 runs (96 atoms): 172 to 255 s each on 8 vCPUs (AMD EPYC)."]}